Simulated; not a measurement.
{"material": "Pm-3m Pd₃Sn(110) on I4₁/amd TiO₂(112)", "family": "metals on semiconductors and insulators", "design": {"substrate": "TiO2 I4_1/amd", "film": "Pd3Sn", "fit": 1}, "method": "One abrupt interface between two stoichiometric slabs in vacuum, at 0 K, with the film strained to the substrate. Indices are on the axes of each space group's standard setting. Each crystal was relaxed beforehand in r²SCAN+rVV10 in VASP. The learned potential PET-MAD ranked its faces and endings, and with D3 chose the arrangement, and but for magnetic metals and some other magnets set the film's thinning and inner displacements and each slab's far face, which DFT holds as they are. r²SCAN+rVV10 in our DFT code (PAW, 480 eV, dipole correction) relaxed up to 6 Å on each side of the interface, and the same atoms of each slab alone, for up to three pairs of endings. The values are those of the pair with the highest work of separation less the cost of its two cuts, which is the potential's less what the bare slabs gain in DFT. Band edges are those of the unstrained bulk crystals in HSE06, plus any spin–orbit shift from r²SCAN in VASP, lined up by the atoms' potentials in each slab's middle, and followed to the interface along any field there.", "check_against_measurements": {"summary": "The barriers were compared with published measurements on 249 pairs, whatever face was measured and with a pair's two barriers related by its measured gap, and were 0.45 eV off for electrons and 0.53 for holes (root mean square), with the largest misses on wide gaps. Their differences between two substrates under one metal beat predicting none, though for electrons only narrowly without the gaps of over 5 eV, but those between two metals on one substrate didn't: they were 0.44 eV off against 0.38, though 70% of those measured at 0.2 eV or more had the right sign. The works were compared with those of 62 pairs, mostly from liquid drops on ceramics or glass and then raised by 28% (the median by which the solid metals' calculated surface energies exceed their liquids' measured surface tensions), and were 0.76 J/m² too high on average, most of all on nitrides, SiC and diamond, and their differences were worse than predicting none (1.04 against 0.54 J/m²). The dipole is unchecked. Where two metals' barriers were calculated to differ by 0.65 eV or more, the measured difference was typically a third of that, so a ranking of metals is the calculation's, and may not hold in real contacts. The 25 electron barriers that were calculated at 0.6 eV or less, with 1.5 eV or more for holes, were 0.5 eV too low on average. About a fifth of the library was added after this comparison: most of its magnets, ordered alloys and semimetals, every crystal of over 24 atoms, and those with Pr, Nd or a noble gas. Eleven electron barriers with those metals, seven of them Cr's, were then 0.77 eV off, or 0.43 without Cr on BN, which was 2.2 eV too low. Three more were stopped unfinished.", "properties": {"electron barrier": {"bar": "missed, with an error in a change of substrate of 0.63 eV, against a bar of 0.40 and 1.31 for predicting no change", "least_change_taken_as_resolved": "0.65 eV"}, "hole barrier": {"bar": "missed, with an error in a change of substrate of 0.80 eV, against a bar of 0.40 and 1.71 for predicting no change", "least_change_taken_as_resolved": "0.8 eV"}}, "failed": {"a barrier's change between two metals on one substrate": "an error of 0.44 eV, against a bar of 0.40 and 0.38 for predicting no change", "work of separation": "an error in a change of 1.04 J/m², against a bar of 0.45 and 0.54 for predicting no change"}}, "known_limit": "Against measurements of liquid metals on crystals with a gap, this method's works of separation did worse than predicting no change. They are those of ideal, clean faces, and can be many times the measured ones, above all on diamond, SiC and nitrides. Our DFT code often warns that a k-mesh, which is shifted off Γ, lacks the crystal's symmetry. For 107 bulk crystals with that warning, the HSE06 gaps were within 0.1 eV of VASP's. Its effect on the slabs is untested.", "warnings": ["Nothing tests how far the two crystals would react in time, or whether this interface could be grown. Other faces, endings or oxygen contents can give very different values."], "caution": "Some of these results are doubtful; see the notes after them.", "substrate": {"formula": "TiO2", "space_group": "I4_1/amd", "lattice_lengths_A": [3.785, 3.785, 9.516], "face": "(112)", "cells_in_the_ending": 1, "outer_planes_before_relaxing": "O₂, Ti₂ at 1.0 Å, O₂ at 1.9 Å, O₂ at 2.3 Å", "on_the_relaxed_bare_face": "each element's outermost atom lies at a depth of 0.0 Å for O and 1.0 Å for Ti", "hse06_gap_eV": 3.59, "r2scan_rvv10_gap_without_spin_orbit_coupling_eV": 2.48, "spin_orbit_coupling_included": false, "bare_ionisation_energy_eV": 8.77, "bare_electron_affinity_eV": 5.17}, "film": {"formula": "Pd3Sn", "space_group": "Pm-3m", "lattice_lengths_A": [3.993, 3.993, 3.993], "face": "(110)", "cells_in_the_ending": 1, "outer_planes_before_relaxing": "Pd₂, PdSn at 1.4 Å, Pd₂ at 2.8 Å", "on_the_relaxed_bare_face": "each element's outermost atom lies at a depth of 0.0 Å for Pd and 1.2 Å for Sn", "note": "The lattice lengths are the unstrained crystal's, and the bare levels the strained film's.", "bare_work_function_eV": 4.34}, "fit": "4 cells of Pd₃Sn(110) on 3 of TiO₂(112), with [1-10] along [11-1], in 87.7 Å² and 224 atoms; the film is strained by +0.5% and −3.3% in the plane and +1.3% along its normal", "values": {"electron_barrier_eV": 0.26, "hole_barrier_eV": 3.33, "work_of_separation_J_per_m2": 0.93, "shortest_distance_across_A": 2.09, "interface_dipole_eV": -1.1}, "standard_errors": {"electron_barrier_eV": 0.2, "hole_barrier_eV": 0.2, "interface_dipole_eV": 0.2}, "definitions": {"electron_barrier_eV": "The substrate's conduction edge less the Fermi level.", "hole_barrier_eV": "The Fermi level less the substrate's valence edge.", "work_of_separation_J_per_m2": "The energy to part the interface into two relaxed slabs, with the film still strained.", "shortest_distance_across_A": "The shortest distance between an atom of the substrate and one of the film.", "interface_dipole_eV": "How far joining raises the film's levels against the substrate's, from where a common vacuum level puts them.", "standard_errors": "Rough allowances for tied endings, a field in a slab, charge in r²SCAN's bands or a semimetal's gap on the k-mesh. They aren't statistical, and leave out the method's own error."}, "search": ["the learned potential PET-MAD, with D3's dispersion, relaxed 32 placings of 3 pairs of endings, and has a work of separation of 1.00 J/m² for this one", "TiO₂ ends, before relaxing and in one cell of its face, in O₂, Ti₂ at 1.0 Å, O₂ at 1.9 Å, O₂ at 2.3 Å", "Pd₃Sn ends, before relaxing and in one cell of its face, in Pd₂, PdSn at 1.4 Å, Pd₂ at 2.8 Å"], "other_endings": ["in the same DFT with Pd₃Sn ending in PdSn, Pd₂ at 1.4 Å, PdSn at 2.8 Å, which ranks 0.38 J/m² behind: electron barrier 0.24 eV, hole barrier 3.35 eV, dipole −0.89 eV and work of separation 0.56 J/m², with a bare work function of 4.52 eV for Pd₃Sn and Sn–O nearest across (its joined cell's furthest atom, of O, moved 0.36 Å; less sure, for charge in r²SCAN's own bands)", "in the same DFT with Pd₃Sn ending in Pd, PdSn at 1.4 Å, Pd₂ at 2.8 Å (the cut goes through a plane of Pd₂, and leaves it partly filled, with Pd), which ranks 0.40 J/m² behind: electron barrier 0.27 eV, hole barrier 3.32 eV, dipole −1.23 eV and work of separation 0.69 J/m², with a bare work function of 4.21 eV for Pd₃Sn and Pd–O nearest across (its joined cell's furthest atom, of Pd, moved 0.42 Å; less sure, for charge in r²SCAN's own bands)"], "bonding": "shortest distance across 2.09 Å (Pd–O, the film's atom first); contacts within 1.17 times their covalent radii and 0.7 Å of both atoms' shortest: Pd–O 6.8 per nm² at 2.09–2.21 Å, Pd–Ti 2.3 per nm² at 3.34–3.35 Å", "structure": {"cell_A": [[0.0, 5.459, 0.0], [-16.06, 0.0, 0.0], [0.0, 0.0, 46.08]], "symbols": "O O Ti Ti O O O O Ti Ti O O O O Ti Ti O O O O Ti Ti O O O O Ti Ti O O O O Ti Ti O O O O Ti Ti O O O O Ti Ti O O O O Ti Ti O O O O Ti Ti O O O O Ti Ti O O O O Ti Ti O O O O Ti Ti O O O O Ti Ti O O O O Ti Ti O O O O Ti Ti O O O O Ti Ti O O O O Ti Ti O O O O Ti Ti O O O O Ti Ti O O O O Ti Ti O O O O Ti Ti O O O O Ti Ti O O O O Ti Ti O O Pd Sn Pd Pd Pd Sn Pd Pd Pd Sn Pd Pd Pd Sn Pd Pd Pd Sn Pd Pd Pd Sn Pd Pd Pd Sn Pd Pd Pd Sn Pd Pd Pd Sn Pd Pd Pd Sn Pd Pd Pd Sn Pd Pd Pd Sn Pd Pd Pd Sn Pd Pd Pd Sn Pd Pd Pd Sn Pd Pd Pd Sn Pd Pd Pd Sn Pd Pd Pd Sn Pd Pd Pd Sn Pd Pd Pd Sn Pd Pd", "substrate_atoms": 144, "positions_from_the_learned_potential_A": [[-6.62, 4.95, 6.72], [-5.43, 2.22, 6.72], [-6.48, 1.0, 7.71], [-5.57, 3.73, 7.71], [-5.29, 0.15, 8.7], [-6.76, 2.88, 8.7], [-9.37, 3.52, 8.96], [-8.03, 0.79, 8.96], [-9.29, 5.18, 9.99], [-8.11, 2.45, 9.99], [-8.02, 4.19, 10.96], [-9.38, 1.46, 10.96], [-6.72, 2.12, 11.34], [-5.33, 4.85, 11.34], [-6.69, 3.83, 12.3], [-5.35, 1.1, 12.3], [-5.35, 2.83, 13.27], [-6.69, 0.1, 13.27], [-9.37, 0.79, 13.66], [-8.03, 3.52, 13.66], [-9.37, 2.52, 14.63], [-8.03, 5.25, 14.63], [-8.03, 1.52, 15.61], [-9.37, 4.25, 15.61], [-6.69, 4.94, 15.99], [-5.35, 2.21, 15.99], [-6.69, 1.21, 16.97], [-5.35, 3.94, 16.97], [-5.35, 0.21, 17.94], [-6.69, 2.94, 17.94], [-9.37, 3.62, 18.33], [-8.03, 0.9, 18.33], [-9.37, 5.35, 19.3], [-8.03, 2.62, 19.3], [-7.99, 4.34, 20.28], [-9.43, 1.62, 20.25], [-6.71, 2.24, 20.7], [-5.33, 4.98, 20.69], [-6.62, 4.0, 21.61], [-5.4, 1.28, 21.64], [-5.38, 2.92, 22.71], [-6.64, 0.19, 22.71], [-9.33, 0.92, 22.81], [-8.0, 3.6, 22.91], [-9.24, 2.75, 23.87], [-8.21, 0.03, 23.85], [-8.15, 1.55, 24.9], [-9.44, 4.35, 24.77], [-1.26, 4.95, 6.72], [-0.08, 2.22, 6.72], [-1.13, 1.0, 7.71], [-0.22, 3.73, 7.71], [-15.99, 0.15, 8.7], [-1.41, 2.88, 8.7], [-4.02, 3.52, 8.96], [-2.67, 0.79, 8.96], [-3.93, 5.18, 9.99], [-2.76, 2.45, 9.99], [-2.67, 4.19, 10.96], [-4.03, 1.46, 10.96], [-1.36, 2.12, 11.34], [-16.04, 4.85, 11.34], [-1.34, 3.83, 12.3], [-0.0, 1.1, 12.3], [-0.0, 2.83, 13.27], [-1.34, 0.1, 13.27], [-4.01, 0.79, 13.66], [-2.68, 3.52, 13.66], [-4.01, 2.52, 14.63], [-2.68, 5.25, 14.63], [-2.68, 1.52, 15.61], [-4.01, 4.25, 15.61], [-1.34, 4.94, 15.99], [-0.0, 2.21, 15.99], [-1.34, 1.21, 16.97], [0.0, 3.94, 16.97], [-0.0, 0.21, 17.94], [-1.34, 2.94, 17.94], [-4.01, 3.62, 18.33], [-2.68, 0.9, 18.33], [-4.01, 5.35, 19.3], [-2.68, 2.62, 19.3], [-2.65, 4.34, 20.29], [-4.04, 1.61, 20.3], [-1.37, 2.25, 20.69], [-16.04, 4.98, 20.69], [-1.3, 4.01, 21.64], [-0.08, 1.27, 21.61], [-0.06, 2.92, 22.71], [-1.32, 0.19, 22.71], [-4.03, 0.87, 22.96], [-2.68, 3.61, 22.95], [-3.87, 2.74, 23.95], [-2.83, 0.01, 23.94], [-2.7, 1.57, 24.94], [-3.99, 4.29, 24.94], [-11.97, 4.95, 6.72], [-10.78, 2.22, 6.72], [-11.83, 1.0, 7.71], [-10.92, 3.73, 7.71], [-10.64, 0.15, 8.7], [-12.11, 2.88, 8.7], [-14.73, 3.52, 8.96], [-13.38, 0.79, 8.96], [-14.64, 5.18, 9.99], [-13.47, 2.45, 9.99], [-13.37, 4.19, 10.96], [-14.73, 1.46, 10.96], [-12.07, 2.12, 11.34], [-10.68, 4.85, 11.34], [-12.04, 3.83, 12.3], [-10.71, 1.1, 12.3], [-10.71, 2.83, 13.27], [-12.04, 0.1, 13.27], [-14.72, 0.79, 13.66], [-13.38, 3.52, 13.66], [-14.72, 2.52, 14.63], [-13.38, 5.25, 14.63], [-13.38, 1.52, 15.61], [-14.72, 4.25, 15.61], [-12.04, 4.94, 15.99], [-10.71, 2.21, 15.99], [-12.04, 1.21, 16.97], [-10.71, 3.94, 16.97], [-10.71, 0.21, 17.94], [-12.04, 2.94, 17.94], [-14.72, 3.62, 18.33], [-13.38, 0.9, 18.33], [-14.72, 5.35, 19.3], [-13.38, 2.62, 19.3], [-13.33, 4.35, 20.25], [-14.76, 1.61, 20.28], [-12.08, 2.24, 20.67], [-10.68, 4.97, 20.67], [-11.98, 4.0, 21.59], [-10.77, 1.27, 21.59], [-10.78, 2.9, 22.69], [-11.97, 0.17, 22.68], [-14.76, 0.88, 22.91], [-13.43, 3.66, 22.8], [-14.54, 2.77, 23.85], [-13.52, 0.03, 23.85], [-13.31, 1.63, 24.75], [-14.57, 4.29, 24.91], [-15.38, 0.28, 39.33], [-15.38, 3.01, 39.36], [-1.33, 4.36, 38.03], [-1.33, 1.65, 38.04], [-15.38, 3.0, 36.58], [-15.38, 0.27, 36.57], [-1.33, 1.64, 35.17], [-1.33, 4.37, 35.17], [-15.38, 0.27, 33.75], [-15.38, 3.0, 33.75], [-1.33, 4.37, 32.32], [-1.33, 1.64, 32.32], [-15.4, 3.01, 30.91], [-15.39, 0.27, 30.9], [-1.34, 1.66, 29.5], [-1.35, 4.37, 29.52], [-15.43, 0.26, 28.13], [-15.44, 2.99, 28.0], [-1.37, 4.35, 26.72], [-1.36, 1.6, 26.7], [-3.34, 0.28, 39.33], [-3.34, 3.01, 39.36], [-5.35, 4.36, 38.03], [-5.35, 1.65, 38.04], [-3.34, 3.0, 36.58], [-3.34, 0.27, 36.57], [-5.35, 1.64, 35.17], [-5.35, 4.37, 35.17], [-3.34, 0.27, 33.75], [-3.34, 3.0, 33.75], [-5.35, 4.37, 32.32], [-5.35, 1.64, 32.32], [-3.34, 3.0, 30.92], [-3.34, 0.27, 30.91], [-5.33, 1.65, 29.51], [-5.34, 4.36, 29.5], [-3.34, 0.28, 28.13], [-3.34, 3.0, 28.0], [-5.31, 4.41, 26.7], [-5.31, 1.66, 26.68], [-7.36, 0.28, 39.33], [-7.35, 3.01, 39.36], [-9.36, 4.36, 38.03], [-9.36, 1.65, 38.04], [-7.35, 3.0, 36.58], [-7.35, 0.27, 36.57], [-9.36, 1.64, 35.17], [-9.36, 4.37, 35.17], [-7.35, 0.27, 33.75], [-7.35, 3.0, 33.75], [-9.36, 4.37, 32.32], [-9.36, 1.64, 32.32], [-7.34, 3.0, 30.91], [-7.35, 0.28, 30.9], [-9.34, 1.66, 29.5], [-9.33, 4.37, 29.54], [-7.3, 0.28, 28.12], [-7.3, 3.01, 27.98], [-9.35, 4.35, 26.88], [-9.33, 1.6, 26.77], [-11.37, 0.28, 39.33], [-11.37, 3.01, 39.36], [-13.38, 4.36, 38.03], [-13.38, 1.65, 38.04], [-11.37, 3.0, 36.58], [-11.37, 0.27, 36.57], [-13.38, 1.64, 35.17], [-13.38, 4.37, 35.17], [-11.37, 0.27, 33.75], [-11.37, 3.0, 33.75], [-13.38, 4.37, 32.32], [-13.38, 1.64, 32.32], [-11.37, 3.0, 30.9], [-11.37, 0.27, 30.91], [-13.4, 1.64, 29.53], [-13.39, 4.35, 29.51], [-11.37, 0.27, 28.17], [-11.36, 3.0, 28.0], [-13.4, 4.38, 26.79], [-13.39, 1.64, 26.87]], "relaxed_positions_A": [[-6.62, 4.95, 6.72], [-5.43, 2.22, 6.72], [-6.48, 1.0, 7.71], [-5.57, 3.73, 7.71], [-5.29, 0.15, 8.7], [-6.76, 2.88, 8.7], [-9.37, 3.52, 8.96], [-8.03, 0.79, 8.96], [-9.29, 5.18, 9.99], [-8.11, 2.45, 9.99], [-8.02, 4.19, 10.96], [-9.38, 1.46, 10.96], [-6.72, 2.12, 11.34], [-5.33, 4.85, 11.34], [-6.69, 3.83, 12.3], [-5.35, 1.1, 12.3], [-5.35, 2.83, 13.27], [-6.69, 0.1, 13.27], [-9.37, 0.79, 13.66], [-8.03, 3.52, 13.66], [-9.37, 2.52, 14.63], [-8.03, 5.25, 14.63], [-8.03, 1.52, 15.61], [-9.37, 4.25, 15.61], [-6.69, 4.94, 15.99], [-5.35, 2.21, 15.99], [-6.69, 1.21, 16.97], [-5.35, 3.94, 16.97], [-5.35, 0.21, 17.94], [-6.69, 2.94, 17.94], [-9.37, 3.62, 18.33], [-8.03, 0.9, 18.33], [-9.37, 5.35, 19.3], [-8.03, 2.62, 19.3], [-8.0, 4.34, 20.28], [-9.41, 1.62, 20.26], [-6.7, 2.26, 20.68], [-5.33, 5.0, 20.68], [-6.63, 4.01, 21.61], [-5.39, 1.29, 21.63], [-5.37, 2.94, 22.68], [-6.64, 0.21, 22.7], [-9.34, 0.91, 22.84], [-7.99, 3.61, 22.93], [-9.24, 2.76, 23.87], [-8.19, 0.04, 23.87], [-8.15, 1.57, 24.9], [-9.42, 4.35, 24.78], [-1.26, 4.95, 6.72], [-0.08, 2.22, 6.72], [-1.13, 1.0, 7.71], [-0.22, 3.73, 7.71], [-15.99, 0.15, 8.7], [-1.41, 2.88, 8.7], [-4.02, 3.52, 8.96], [-2.67, 0.79, 8.96], [-3.93, 5.18, 9.99], [-2.76, 2.45, 9.99], [-2.67, 4.19, 10.96], [-4.03, 1.46, 10.96], [-1.36, 2.12, 11.34], [-16.04, 4.85, 11.34], [-1.34, 3.83, 12.3], [0.0, 1.1, 12.3], [0.0, 2.83, 13.27], [-1.34, 0.1, 13.27], [-4.01, 0.79, 13.66], [-2.68, 3.52, 13.66], [-4.01, 2.52, 14.63], [-2.68, 5.25, 14.63], [-2.68, 1.52, 15.61], [-4.01, 4.25, 15.61], [-1.34, 4.94, 15.99], [0.0, 2.21, 15.99], [-1.34, 1.21, 16.97], [0.0, 3.94, 16.97], [0.0, 0.21, 17.94], [-1.34, 2.94, 17.94], [-4.01, 3.62, 18.33], [-2.68, 0.9, 18.33], [-4.01, 5.35, 19.3], [-2.68, 2.62, 19.3], [-2.66, 4.34, 20.29], [-4.03, 1.61, 20.29], [-1.36, 2.27, 20.68], [-16.05, 4.99, 20.69], [-1.3, 4.03, 21.63], [-0.06, 1.29, 21.62], [-0.04, 2.94, 22.7], [-1.33, 0.22, 22.69], [-4.03, 0.89, 22.96], [-2.65, 3.63, 22.97], [-3.87, 2.74, 23.93], [-2.82, 0.02, 23.95], [-2.69, 1.59, 24.92], [-4.02, 4.3, 24.92], [-11.97, 4.95, 6.72], [-10.78, 2.22, 6.72], [-11.83, 1.0, 7.71], [-10.92, 3.73, 7.71], [-10.64, 0.15, 8.7], [-12.11, 2.88, 8.7], [-14.73, 3.52, 8.96], [-13.38, 0.79, 8.96], [-14.64, 5.18, 9.99], [-13.47, 2.45, 9.99], [-13.37, 4.19, 10.96], [-14.73, 1.46, 10.96], [-12.07, 2.12, 11.34], [-10.68, 4.85, 11.34], [-12.04, 3.83, 12.3], [-10.71, 1.1, 12.3], [-10.71, 2.83, 13.27], [-12.04, 0.1, 13.27], [-14.72, 0.79, 13.66], [-13.38, 3.52, 13.66], [-14.72, 2.52, 14.63], [-13.38, 5.25, 14.63], [-13.38, 1.52, 15.61], [-14.72, 4.25, 15.61], [-12.04, 4.94, 15.99], [-10.71, 2.21, 15.99], [-12.04, 1.21, 16.97], [-10.71, 3.94, 16.97], [-10.71, 0.21, 17.94], [-12.04, 2.94, 17.94], [-14.72, 3.62, 18.33], [-13.38, 0.9, 18.33], [-14.72, 5.35, 19.3], [-13.38, 2.62, 19.3], [-13.34, 4.35, 20.25], [-14.74, 1.61, 20.29], [-12.06, 2.26, 20.66], [-10.69, 4.99, 20.66], [-11.99, 4.02, 21.59], [-10.76, 1.29, 21.59], [-10.77, 2.92, 22.68], [-11.98, 0.19, 22.67], [-14.77, 0.88, 22.96], [-13.42, 3.65, 22.82], [-14.55, 2.77, 23.86], [-13.5, 0.03, 23.88], [-13.28, 1.65, 24.75], [-14.58, 4.29, 24.91], [-15.39, 0.28, 39.33], [-15.39, 3.01, 39.37], [-1.34, 4.36, 38.04], [-1.34, 1.65, 38.05], [-15.39, 3.01, 36.59], [-15.39, 0.28, 36.58], [-1.34, 1.64, 35.18], [-1.34, 4.37, 35.18], [-15.39, 0.28, 33.76], [-15.39, 3.0, 33.76], [-1.34, 4.37, 32.33], [-1.34, 1.64, 32.33], [-15.4, 3.01, 30.91], [-15.4, 0.27, 30.91], [-1.34, 1.66, 29.48], [-1.36, 4.38, 29.53], [-15.43, 0.25, 28.1], [-15.45, 2.98, 28.03], [-1.37, 4.34, 26.75], [-1.38, 1.59, 26.67], [-3.34, 0.28, 39.33], [-3.34, 3.01, 39.37], [-5.35, 4.36, 38.04], [-5.35, 1.65, 38.05], [-3.34, 3.01, 36.59], [-3.34, 0.28, 36.58], [-5.35, 1.64, 35.18], [-5.35, 4.37, 35.18], [-3.34, 0.28, 33.76], [-3.34, 3.0, 33.76], [-5.35, 4.37, 32.33], [-5.35, 1.64, 32.33], [-3.34, 3.0, 30.92], [-3.35, 0.27, 30.92], [-5.34, 1.62, 29.53], [-5.35, 4.34, 29.47], [-3.34, 0.28, 28.11], [-3.35, 3.01, 28.07], [-5.3, 4.43, 26.67], [-5.32, 1.69, 26.75], [-7.36, 0.28, 39.33], [-7.36, 3.01, 39.37], [-9.37, 4.36, 38.04], [-9.37, 1.65, 38.05], [-7.36, 3.01, 36.59], [-7.36, 0.28, 36.58], [-9.37, 1.64, 35.18], [-9.37, 4.37, 35.18], [-7.36, 0.28, 33.76], [-7.36, 3.0, 33.76], [-9.37, 4.37, 32.33], [-9.37, 1.64, 32.33], [-7.35, 3.0, 30.91], [-7.35, 0.28, 30.91], [-9.34, 1.66, 29.48], [-9.34, 4.39, 29.53], [-7.32, 0.28, 28.09], [-7.31, 3.02, 28.01], [-9.38, 4.36, 26.87], [-9.36, 1.61, 26.75], [-11.37, 0.28, 39.33], [-11.37, 3.01, 39.37], [-13.38, 4.36, 38.04], [-13.38, 1.65, 38.05], [-11.37, 3.01, 36.59], [-11.37, 0.28, 36.58], [-13.38, 1.64, 35.18], [-13.38, 4.37, 35.18], [-11.37, 0.28, 33.76], [-11.37, 3.0, 33.76], [-13.38, 4.37, 32.33], [-13.38, 1.64, 32.33], [-11.37, 3.0, 30.9], [-11.37, 0.27, 30.91], [-13.41, 1.63, 29.52], [-13.4, 4.35, 29.49], [-11.38, 0.28, 28.14], [-11.38, 3.0, 28.05], [-13.39, 4.41, 26.75], [-13.4, 1.66, 26.85]], "largest_force_eV_per_A": 0.016}, "notes_on_the_results": {"warnings": ["The Fermi level has reached r²SCAN's own conduction band, whose carriers hold it back, so the barriers are less sure. The edges are read just behind the relaxed atoms."]}, "run_times": ["structure search with the learned potential PET-MAD and D3 (224 atoms): 330 s on 16 vCPUs (Intel Xeon).", "r²SCAN+rVV10 potentials and edges of a bulk crystal in our DFT code (6 atoms): 7 s on 16 vCPUs (Intel Xeon).", "HSE06 band edges of a bulk crystal in our DFT code (6 atoms): 8 s on 16 vCPUs (AMD EPYC).", "r²SCAN+rVV10 relaxation of a slab in our DFT code, 7 runs (80 to 224 atoms): 78 to 1,314 s each on 16 vCPUs (AMD EPYC, Intel Xeon).", "r²SCAN+rVV10 single point of a slab in our DFT code, 3 runs (224 atoms): 246 to 445 s each on 60 vCPUs (AMD EPYC, Intel Xeon).", "r²SCAN+rVV10 single point of a slab in our DFT code, 4 runs (80 to 144 atoms): 80 to 134 s each on 16 vCPUs (AMD EPYC, Intel Xeon)."]}